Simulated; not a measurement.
{"property": "nucleation of a metal on a surface: a small cluster", "metal": "Rh", "atoms": 3, "substrate": "Si(100)-(2×1), with one OH and one H on each dimer, and every OH on the same side of the row", "series": ["Rh clusters on Si(100)-(2×1), with one OH and one H on each dimer, and every OH on the same side of the row, by the number of atoms", "Clusters of 3 atoms on Si(100)-(2×1), with one OH and one H on each dimer, and every OH on the same side of the row, by the metal", "Clusters of 3 Rh atoms, by the substrate"], "slab": "The slab was cut from the bulk crystal, with 7 atomic layers and an H-capped back. The lowest 2 layers and their H are held. Its cell has 84 atoms.", "method": "Plane-wave PAW DFT, with a dipole correction, a 2×2 k-mesh shifted off Γ and 0.03 eV of Gaussian smearing, from which the energies are extrapolated to none. r²SCAN+rVV10 (cutoff 570 eV) chose the structures. PBEsol (510 eV) and rev-vdW-DF2 (510 eV) relaxed those again wherever they give a value, with no wider search. All are on r²SCAN+rVV10's lattice. In the DFT code each final energy had a search for lower electronic states with collinear spins, which doesn't try every magnetic order. There is no spin–orbit, zero-point or thermal term, and no vibrations were calculated. The free atom is in each method's lowest state, which needn't be the real atom's.", "search": "The learned potentials PET-MAD-S v1.6.0 and PET-OMat-S v1.0.0 (with D3) and a third one relaxed 530 random, grown and altered starts, and any that split or came within 4.3 Å of its periodic image was dropped. r²SCAN+rVV10 at 450 eV on a 1×1 k-mesh shifted off Γ began to relax 9 of their low structures, and went on with 1, of which 1 had the full settings. A potential also chose some of the relaxations' steps, but every structure here ends on DFT's own forces (at most 0.06 eV/Å, or 0.08 in the other relaxed methods).", "definitions": "On the learned potentials most of this metal's clusters break bonds of this surface, so flat and heaped ones aren't compared. The energies are of the lowest structure that was met by relaxing clusters onto the surface, and include any reaction, so the binding against free atoms is only a lower bound. A positive binding is a gain.", "known_errors": "This method missed our own marks against measurements. In r²SCAN+rVV10, dimers' binding on metals had a median error of 47% (0.09 eV; always guessing the measured median gives 34%), too strong in 6 of 14, with the right sign in 10 of 11 changes over 0.1 eV. Lone atoms' binding, nearly all on metals, had a median error of 26% (0.53 eV; always guessing the measured median gives 15%), too strong in 21 of 26, with the right sign in 48 of 62 changes over 0.1 eV. Whether the flat cluster of six is the lower gave the observed wetting in 50 of 59 pairs, and wrongly said 'wets' in 9 and 'does not wet' in 0, while guessing that metals alone are wetted gets 50. No nitride, silica or passivated face was among these. A search of twice the effort from another seed, on 5 random pairs of this sort, ended over 0.1 eV lower for 3 of 10 structures and as much higher for 1 (by at most 0.6 eV, or 4% of that one's binding against free atoms).", "doubts": ["Some of these results are doubtful; see the notes after them."], "energies_eV": {"binding per atom, against lone adatoms": {"r²SCAN+rVV10": 0.68, "PBEsol": 0.62, "rev-vdW-DF2": 0.7}, "energy per atom over the bulk metal": {"r²SCAN+rVV10": 0.16, "PBEsol": -0.07, "rev-vdW-DF2": 0.2}, "binding per atom, against free atoms": {"r²SCAN+rVV10": 5.63, "PBEsol": 6.75, "rev-vdW-DF2": 5.91}}, "agreement_on_the_sign": {"binding per atom, against lone adatoms": "all 3 methods agree"}, "structures_in_r²SCAN+rVV10": {"surface_cell_ang": [[10.87, 0.0], [0.0, 10.87]], "lowest": {"shape": "planar", "distances_between_neighbours_ang": [2.95, 2.95], "each_atom's_nearest_in_the_slab_ang": ["Si 2.22, Si 2.25, Si 2.31, Si 2.35, Si 2.44", "Si 2.36, Si 2.37, Si 2.46, Si 2.46, Si 2.52, Si 2.62", "Si 2.36, Si 2.36, Si 2.47, Si 2.48, Si 2.57, Si 2.65"], "heights_over_the_clean_slab's_highest_atom_but_H_ang": [-2.5, -2.69, -2.64], "slab_bonds_parted": {"Si–Si": 7}, "largest_move_of_a_slab_atom_but_H_ang": 3.3, "bader_charge_e": -3.35, "atoms'_Hirshfeld_moments_muB": [0.0, 0.0, 0.0], "moment_of_the_cell_muB": 0.0, "work_function_eV": 4.25, "binding_within_the_cluster_lifted_off_and_frozen_eV": 3.25, "binding_of_that_frozen_cluster_to_the_slab_eV": 13.65, "distance_to_its_periodic_image_ang": 8.0, "atoms_from_its_middle_ang": ["Rh 1.15 -1.13 0.11", "Rh 0.61 1.77 -0.08", "Rh -1.76 -0.64 -0.03"], "nearest_slab_atoms_ang": ["Si 0.57 -3.16 0.79", "Si -0.12 0.14 1.47", "Si 0.04 -0.06 -1.62", "Si 3.11 -0.45 1.22", "Si -1.75 1.71 0.01", "Si 2.45 -2.48 -1.44", "Si -0.64 3.42 1.25", "Si -3.46 0.62 1.26", "Si 1.16 4.22 -0.14", "Si -4.27 -1.18 -0.11", "Si 2.61 2.80 -1.42", "Si -2.86 -2.63 -1.40", "Si 1.20 1.54 -2.86", "Si -1.56 -1.25 -2.85", "H -3.29 0.40 2.73", "H -0.42 3.24 2.73", "Si 3.97 1.34 -0.14"]}}, "lone_adatom": {"binding_against_the_free_atom_eV": {"r²SCAN+rVV10": 4.95, "PBEsol": 6.13, "rev-vdW-DF2": 5.21}, "in_r²SCAN+rVV10": {"each_atom's_nearest_in_the_slab_ang": ["Si 2.29, Si 2.34, Si 2.36, Si 2.47, Si 2.47"], "heights_over_the_clean_slab's_highest_atom_but_H_ang": [-2.85], "largest_move_of_a_slab_atom_but_H_ang": 0.58, "bader_charge_e": -0.91, "atoms'_Hirshfeld_moments_muB": [0.0], "moment_of_the_cell_muB": 0.0, "work_function_eV": 4.4}}, "free_atom's_unpaired_electrons": {"r²SCAN+rVV10": 3.0, "PBEsol": 3.0, "rev-vdW-DF2": 3.0, "HSE06+D3(BJ)": 3.0}, "bulk_metal_cohesive_energy_eV": {"r²SCAN+rVV10": 5.79, "PBEsol": 6.67, "rev-vdW-DF2": 6.11}, "clean_slab_in_r²SCAN+rVV10": {"band_edges_from_the_vacuum_on_a_2x2_mesh_through_Gamma_eV": [-4.86, -3.55]}, "other_runs": "Those of the lone adatom, the clean slab and the other references are in this pair's record of two atoms, and each smaller cluster's in its own.", "notes_on_the_results": {"doubts": ["Under the lone adatom, a slab atom over 4.5 Å away moved by 1.7 Å, so its energy may include a change of the surface itself.", "The lone adatom lies 2.9 Å below the slab's highest atom but H, and so in the surface or a hollow of it.", "An atom of the lowest cluster of 2 lies 3.0 Å below the slab's highest atom but H, and so in the surface or a hollow of it.", "Under the lowest cluster, a slab atom over 4.5 Å away moved by 1.7 Å, so its energy may include a change of the surface itself.", "An atom of the lowest cluster lies 2.7 Å below the slab's highest atom but H, and so in the surface or a hollow of it.", "The cluster that the energies use lies wholly beneath the slab's top layer, so they say nothing of how the metal binds to this surface or wets it.", "On the learned potentials, bonds of the slab parted under 100% of the clusters of four that were let down on it. Such structures are many, so a lower one may well have been missed, for the lone adatom too."]}, "run_times": ["relaxations with a learned potential, and not DFT, 2 runs (87 atoms): 16 to 38 s each on one shared H100.", "search for a cluster's structures on the learned potential PET-MAD-S v1.6.0 (87 atoms): 2,170 s on 8 vCPUs (AMD EPYC).", "search for a cluster's structures on the learned potential PET-OMat-S v1.0.0 (87 atoms): 1,414 s on 8 vCPUs (AMD EPYC).", "r²SCAN+rVV10 points of a first look at a cluster, in the DFT code, 5 runs (87 atoms): 138 to 225 s each on 8 vCPUs (AMD EPYC, AMD EPYC 9755, Intel Xeon).", "r²SCAN+rVV10 points of a first look at a cluster (first steps chosen on PET-OMat-S v1.0.0, corrected to them), in the DFT code, 2 runs (87 atoms): 214 to 218 s each on 8 vCPUs (AMD EPYC 9755, Intel Xeon).", "r²SCAN+rVV10 points of a first look at a cluster (first steps chosen on PET-MAD-S v1.6.0, corrected to them), in the DFT code, 2 runs (87 atoms): 112 to 149 s each on 8 vCPUs (AMD EPYC).", "r²SCAN+rVV10 points that relax a cluster (first steps chosen on PET-OMat-S v1.0.0, corrected to them), in the DFT code (87 atoms): 102 s on 8 vCPUs (AMD EPYC).", "r²SCAN+rVV10 points that relax a cluster, with the search for lower states (first steps chosen on PET-OMat-S v1.0.0, corrected to them), in the DFT code (87 atoms): 345 s on 16 vCPUs (AMD EPYC).", "PBEsol points that relax a cluster, with the search for lower states (first steps chosen on PET-OMat-S v1.0.0, corrected to them), in the DFT code (87 atoms): 116 s on 16 vCPUs (AMD EPYC).", "rev-vdW-DF2 points that relax a cluster, with the search for lower states (first steps chosen on PET-OMat-S v1.0.0, corrected to them), in the DFT code (87 atoms): 148 s on 16 vCPUs (AMD EPYC).", "r²SCAN+rVV10 single points of a cluster lifted off its slab, with the search for lower states, in the DFT code (3 atoms): 615 s on 8 vCPUs (AMD EPYC)."]}